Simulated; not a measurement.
{"material": "I4₁/amd Mo₂N(001) on P-3m1 PtS₂(0001)", "family": "metals on semiconductors and insulators", "design": {"substrate": "PtS2", "film": "Mo2N", "fit": 1}, "method": "One abrupt interface between two stoichiometric slabs in vacuum, at 0 K, with the film strained to the substrate. Indices are on the axes of each space group's standard setting. Each crystal was relaxed beforehand in r²SCAN+rVV10 in VASP. The learned potential PET-MAD ranked its faces and endings, and with D3 chose the arrangement, and but for magnetic metals and some other magnets set the film's thinning and inner displacements and each slab's far face, which DFT holds as they are. r²SCAN+rVV10 in our DFT code (PAW, 480 eV, dipole correction) relaxed up to 6 Å on each side of the interface, and the same atoms of each slab alone, for up to three pairs of endings. The values are those of the pair with the highest work of separation less the cost of its two cuts, which is the potential's less what the bare slabs gain in DFT. Band edges are those of the unstrained bulk crystals in HSE06, plus any spin–orbit shift from r²SCAN in VASP, lined up by the atoms' potentials in each slab's middle, and followed to the interface along any field there.", "check_against_measurements": {"summary": "The barriers were compared with published measurements on 249 pairs, whatever face was measured and with a pair's two barriers related by its measured gap, and were 0.45 eV off for electrons and 0.53 for holes (root mean square), with the largest misses on wide gaps. Their differences between two substrates under one metal beat predicting none, though for electrons only narrowly without the gaps of over 5 eV, but those between two metals on one substrate didn't: they were 0.44 eV off against 0.38, though 70% of those measured at 0.2 eV or more had the right sign. The works were compared with those of 62 pairs, mostly from liquid drops on ceramics or glass and then raised by 28% (the median by which the solid metals' calculated surface energies exceed their liquids' measured surface tensions), and were 0.76 J/m² too high on average, most of all on nitrides, SiC and diamond, and their differences were worse than predicting none (1.04 against 0.54 J/m²). The dipole is unchecked. Where two metals' barriers were calculated to differ by 0.65 eV or more, the measured difference was typically a third of that, so a ranking of metals is the calculation's, and may not hold in real contacts. The 25 electron barriers that were calculated at 0.6 eV or less, with 1.5 eV or more for holes, were 0.5 eV too low on average. About a fifth of the library was added after this comparison: most of its magnets, ordered alloys and semimetals, every crystal of over 24 atoms, and those with Pr, Nd or a noble gas. Eleven electron barriers with those metals, seven of them Cr's, were then 0.77 eV off, or 0.43 without Cr on BN, which was 2.2 eV too low. Three more were stopped unfinished.", "properties": {"electron barrier": {"bar": "missed, with an error in a change of substrate of 0.63 eV, against a bar of 0.40 and 1.31 for predicting no change", "least_change_taken_as_resolved": "0.65 eV"}, "hole barrier": {"bar": "missed, with an error in a change of substrate of 0.80 eV, against a bar of 0.40 and 1.71 for predicting no change", "least_change_taken_as_resolved": "0.8 eV"}}, "failed": {"a barrier's change between two metals on one substrate": "an error of 0.44 eV, against a bar of 0.40 and 0.38 for predicting no change", "work of separation": "an error in a change of 1.04 J/m², against a bar of 0.45 and 0.54 for predicting no change"}}, "known_limit": "Against measurements of liquid metals on crystals with a gap, this method's works of separation did worse than predicting no change. They are those of ideal, clean faces, and can be many times the measured ones, above all on diamond, SiC and nitrides.", "warnings": ["Nothing tests how far the two crystals would react in time, or whether this interface could be grown. Other faces, endings or oxygen contents can give very different values."], "substrate": {"formula": "PtS2", "space_group": "P-3m1", "lattice_lengths_A": [3.556, 3.556, 5.094], "face": "(0001)", "cells_in_the_ending": 1, "outer_planes_before_relaxing": "S, Pt at 1.2 Å, S at 2.5 Å", "on_the_relaxed_bare_face": "each element's outermost atom lies at a depth of 0.0 Å for S and 1.2 Å for Pt", "hse06_gap_eV": 1.2, "r2scan_rvv10_gap_without_spin_orbit_coupling_eV": 0.73, "spin_orbit_coupling_included": true, "bare_ionisation_energy_eV": 5.98, "bare_electron_affinity_eV": 4.78}, "film": {"formula": "Mo2N", "space_group": "I4_1/amd", "lattice_lengths_A": [4.255, 4.255, 7.913], "face": "(001)", "cells_in_the_ending": 1, "outer_planes_before_relaxing": "Mo₂N, Mo₂N at 2.1 Å", "on_the_relaxed_bare_face": "each element's outermost atom lies at a depth of 0.0 Å for N and 0.3 Å for Mo", "note": "The lattice lengths are the unstrained crystal's, and the bare levels the strained film's.", "bare_work_function_eV": 3.76}, "fit": "3 cells of Mo₂N(001) on 5 of PtS₂(0001), with [110] along [1-100], in 54.8 Å² and 129 atoms; the film is strained by +2.4% and −1.5% in the plane and −0.3% along its normal", "values": {"electron_barrier_eV": 0.55, "hole_barrier_eV": 0.65, "work_of_separation_J_per_m2": 1.9, "shortest_distance_across_A": 2.43, "interface_dipole_eV": -1.57}, "standard_errors": {}, "definitions": {"electron_barrier_eV": "The substrate's conduction edge less the Fermi level.", "hole_barrier_eV": "The Fermi level less the substrate's valence edge.", "work_of_separation_J_per_m2": "The energy to part the interface into two relaxed slabs, with the film still strained.", "shortest_distance_across_A": "The shortest distance between an atom of the substrate and one of the film.", "interface_dipole_eV": "How far joining raises the film's levels against the substrate's, from where a common vacuum level puts them."}, "search": ["the learned potential PET-MAD, with D3's dispersion, relaxed 32 placings, and has a work of separation of 2.08 J/m² for this one", "PtS₂ ends, before relaxing and in one cell of its face, in S, Pt at 1.2 Å, S at 2.5 Å", "Mo₂N ends, before relaxing and in one cell of its face, in Mo₂N, Mo₂N at 2.1 Å"], "other_endings": [], "bonding": "shortest distance across 2.43 Å (Mo–S, the film's atom first); contacts within 1.17 times their covalent radii and 0.7 Å of both atoms' shortest: Mo–S 11.0 per nm² at 2.43–2.76 Å", "structure": {"cell_A": [[0.0, 6.159, 0.0], [-8.89, -3.08, 0.0], [0.0, 0.0, 50.4]], "symbols": "S Pt S S Pt S S Pt S S Pt S S Pt S S Pt S S Pt S S Pt S S Pt S S Pt S S Pt S S Pt S S Pt S S Pt S S Pt S S Pt S S Pt S S Pt S S Pt S S Pt S S Pt S S Pt S S Pt S S Pt S S Pt S Mo N Mo Mo N Mo Mo N Mo Mo N Mo Mo N Mo Mo N Mo Mo N Mo Mo N Mo Mo N Mo Mo N Mo Mo N Mo Mo N Mo Mo N Mo Mo N Mo Mo N Mo Mo N Mo Mo N Mo Mo N Mo", "substrate_atoms": 75, "positions_from_the_learned_potential_A": [[-5.34, 1.02, 7.62], [-7.12, -0.01, 8.86], [-7.12, 2.05, 10.07], [-5.33, 1.03, 12.7], [-7.11, 0.0, 13.93], [-7.11, 2.05, 15.15], [-5.33, 1.03, 17.8], [-7.11, 0.0, 19.02], [-7.11, 2.05, 20.25], [-5.33, 1.03, 22.89], [-7.11, 0.0, 24.11], [-7.11, 2.05, 25.34], [-5.3, 0.97, 27.98], [-7.1, -0.01, 29.2], [-7.1, 2.03, 30.36], [-1.78, 1.02, 7.62], [-3.56, -0.01, 8.86], [-3.56, 2.05, 10.07], [-1.78, 1.03, 12.7], [-3.56, 0.0, 13.93], [-3.56, 2.05, 15.15], [-1.78, 1.03, 17.8], [-3.56, 0.0, 19.02], [-3.56, 2.05, 20.25], [-1.78, 1.03, 22.89], [-3.56, 0.0, 24.11], [-3.56, 2.05, 25.34], [-1.79, 1.07, 27.99], [-3.56, 0.0, 29.29], [-3.56, 2.06, 30.43], [-3.56, 4.1, 7.62], [-5.34, 3.07, 8.86], [-5.34, -1.03, 10.07], [-3.56, 4.11, 12.7], [-5.33, 3.08, 13.93], [-5.33, -1.03, 15.15], [-3.56, 4.11, 17.8], [-5.33, 3.08, 19.02], [-5.33, -1.03, 20.25], [-3.56, 4.11, 22.89], [-5.33, 3.08, 24.11], [-5.33, -1.03, 25.34], [-3.57, 4.16, 28.0], [-5.33, 3.03, 29.17], [-5.39, -1.23, 30.55], [-7.12, -2.06, 7.62], [-0.0, 6.15, 8.86], [-0.0, 2.05, 10.07], [-7.11, -2.05, 12.7], [0.0, 0.0, 13.93], [-8.89, -1.03, 15.15], [-7.11, -2.05, 17.8], [0.0, 0.0, 19.02], [-8.89, -1.03, 20.25], [-7.11, -2.05, 22.89], [0.0, 0.0, 24.11], [-8.89, -1.03, 25.34], [-7.09, -2.05, 27.94], [-8.88, -3.04, 29.18], [-0.09, 2.12, 30.4], [-0.0, 4.1, 7.62], [-1.78, 3.07, 8.86], [-1.78, 5.13, 10.07], [-0.0, 4.11, 12.7], [-1.78, 3.08, 13.93], [-1.78, 5.13, 15.15], [-0.0, 4.11, 17.8], [-1.78, 3.08, 19.02], [-1.78, 5.13, 20.25], [-0.0, 4.11, 22.89], [-1.78, 3.08, 24.11], [-1.78, 5.13, 25.34], [-0.01, 4.14, 27.96], [-1.78, 3.14, 29.2], [-1.65, 5.2, 30.48], [-8.21, -2.54, 42.49], [-6.74, 2.07, 42.78], [-8.11, 0.42, 42.45], [-0.77, 5.11, 40.74], [-8.16, -2.62, 40.51], [-0.77, 2.02, 40.62], [-8.16, 0.48, 38.71], [-0.75, 5.09, 38.62], [-8.16, -2.6, 38.44], [-6.67, 2.01, 36.86], [-8.19, 0.51, 36.64], [-6.71, -1.03, 36.55], [-8.19, -2.56, 34.66], [-6.7, 2.04, 34.83], [-8.2, 0.52, 34.52], [-0.9, 5.11, 32.8], [-8.23, -2.57, 32.58], [-0.69, 2.06, 32.74], [-5.24, 0.54, 42.49], [-3.78, -1.01, 42.78], [-5.15, 3.5, 42.45], [-6.69, -1.05, 40.74], [-5.19, 0.46, 40.51], [-6.69, 2.02, 40.62], [-5.2, 3.56, 38.71], [-6.68, -1.07, 38.62], [-5.2, 0.48, 38.44], [-3.69, -1.1, 36.8], [-5.24, 3.59, 36.62], [-3.75, 2.06, 36.56], [-5.24, 0.48, 34.62], [-3.74, -1.05, 34.71], [-5.3, 3.63, 34.48], [-6.63, -1.09, 32.74], [-5.31, 0.65, 32.57], [-6.85, 2.05, 32.72], [-2.28, 3.62, 42.49], [-0.81, 2.07, 42.78], [-2.18, 0.42, 42.45], [-3.73, 2.03, 40.74], [-2.23, 3.54, 40.51], [-3.73, -1.06, 40.62], [-2.24, 0.48, 38.71], [-3.72, 2.01, 38.62], [-2.23, 3.56, 38.44], [-0.77, 2.03, 36.85], [-2.27, 0.5, 36.63], [-0.8, 5.1, 36.55], [-2.24, 3.58, 34.76], [-0.78, 2.03, 34.83], [-2.28, 0.53, 34.51], [-3.69, 2.06, 32.82], [-2.31, 3.6, 32.69], [-3.89, -0.91, 32.67]], "relaxed_positions_A": [[-5.34, 1.02, 7.62], [-7.12, -0.01, 8.86], [-7.12, 2.05, 10.07], [-5.33, 1.03, 12.7], [-7.11, 0.0, 13.93], [-7.11, 2.05, 15.15], [-5.33, 1.03, 17.8], [-7.11, 0.0, 19.02], [-7.11, 2.05, 20.25], [-5.33, 1.03, 22.89], [-7.11, 0.0, 24.11], [-7.11, 2.05, 25.34], [-5.3, 0.98, 27.95], [-7.1, -0.01, 29.15], [-7.09, 2.02, 30.34], [-1.78, 1.02, 7.62], [-3.56, -0.01, 8.86], [-3.56, 2.05, 10.07], [-1.78, 1.03, 12.7], [-3.56, 0.0, 13.93], [-3.56, 2.05, 15.15], [-1.78, 1.03, 17.8], [-3.56, 0.0, 19.02], [-3.56, 2.05, 20.25], [-1.78, 1.03, 22.89], [-3.56, 0.0, 24.11], [-3.56, 2.05, 25.34], [-1.76, 1.06, 27.94], [-3.55, 0.02, 29.25], [-3.57, 2.07, 30.42], [-3.56, 4.1, 7.62], [-5.34, 3.07, 8.86], [-5.34, -1.03, 10.07], [-3.56, 4.11, 12.7], [-5.33, 3.08, 13.93], [-5.33, -1.03, 15.15], [-3.56, 4.11, 17.8], [-5.33, 3.08, 19.02], [-5.33, -1.03, 20.25], [-3.56, 4.11, 22.89], [-5.33, 3.08, 24.11], [-5.33, -1.03, 25.34], [-3.57, 4.17, 27.99], [-5.35, 3.05, 29.14], [-5.45, -1.22, 30.56], [-7.12, -2.06, 7.62], [-0.0, 6.15, 8.86], [-0.0, 2.05, 10.07], [-7.11, -2.05, 12.7], [0.0, 0.0, 13.93], [-8.89, -1.03, 15.15], [-7.11, -2.05, 17.8], [0.0, 0.0, 19.02], [-8.89, -1.03, 20.25], [-7.11, -2.05, 22.89], [0.0, 0.0, 24.11], [-8.89, -1.03, 25.34], [-7.1, -2.04, 27.9], [-8.89, -3.04, 29.15], [-0.06, 2.1, 30.38], [-0.0, 4.1, 7.62], [-1.78, 3.07, 8.86], [-1.78, 5.13, 10.07], [0.0, 4.11, 12.7], [-1.78, 3.08, 13.93], [-1.78, 5.13, 15.15], [0.0, 4.11, 17.8], [-1.78, 3.08, 19.02], [-1.78, 5.13, 20.25], [0.0, 4.11, 22.89], [-1.78, 3.08, 24.11], [-1.78, 5.13, 25.34], [-0.06, 4.15, 27.91], [-1.79, 3.12, 29.18], [-1.67, 5.18, 30.49], [-8.22, -2.55, 42.54], [-6.75, 2.06, 42.83], [-8.12, 0.41, 42.5], [-0.78, 5.1, 40.79], [-8.17, -2.63, 40.56], [-0.78, 2.01, 40.67], [-8.17, 0.47, 38.76], [-0.76, 5.08, 38.67], [-8.17, -2.61, 38.49], [-6.69, 2.01, 36.88], [-8.17, 0.47, 36.66], [-6.7, -1.07, 36.59], [-8.18, -2.6, 34.72], [-6.69, 2.0, 34.84], [-8.17, 0.46, 34.53], [-0.87, 5.09, 32.82], [-8.19, -2.63, 32.66], [-0.66, 2.02, 32.75], [-5.25, 0.53, 42.54], [-3.79, -1.02, 42.83], [-5.16, 3.49, 42.5], [-6.7, -1.06, 40.79], [-5.2, 0.45, 40.56], [-6.7, 2.01, 40.67], [-5.21, 3.55, 38.76], [-6.69, -1.08, 38.67], [-5.21, 0.47, 38.49], [-3.72, -1.08, 36.86], [-5.22, 3.55, 36.66], [-3.73, 2.01, 36.6], [-5.23, 0.45, 34.69], [-3.73, -1.09, 34.78], [-5.25, 3.58, 34.51], [-6.61, -1.13, 32.81], [-5.25, 0.54, 32.64], [-6.78, 2.0, 32.75], [-2.29, 3.61, 42.54], [-0.82, 2.06, 42.83], [-2.19, 0.41, 42.5], [-3.74, 2.02, 40.79], [-2.24, 3.53, 40.56], [-3.74, -1.07, 40.67], [-2.25, 0.47, 38.76], [-3.73, 2.0, 38.67], [-2.25, 3.55, 38.49], [-0.77, 2.01, 36.89], [-2.25, 0.46, 36.66], [-0.77, 5.08, 36.59], [-2.24, 3.54, 34.75], [-0.78, 2.01, 34.84], [-2.25, 0.48, 34.53], [-3.71, 2.02, 32.84], [-2.27, 3.53, 32.72], [-3.78, -1.0, 32.75]], "largest_force_eV_per_A": 0.055}, "run_times": ["structure search with the learned potential PET-MAD and D3 (129 atoms): 205 s on 16 vCPUs (AMD EPYC).", "r²SCAN+rVV10 potentials and edges of a bulk crystal in our DFT code (3 atoms): 4 s on 16 vCPUs (AMD EPYC).", "HSE06 band edges of a bulk crystal in our DFT code (3 atoms): 6 s on 16 vCPUs (Intel Xeon).", "r²SCAN+rVV10 relaxation of a slab in our DFT code, 3 runs (54 to 129 atoms): 125 to 1,348 s each on 16 vCPUs (AMD EPYC, Intel Xeon).", "r²SCAN+rVV10 single point of a slab in our DFT code, 3 runs (54 to 129 atoms): 54 to 425 s each on 16 vCPUs (Intel Xeon)."]}